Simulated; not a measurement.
{"property": "how strain changes a point defect's energies", "host": "monoclinic HfO2", "formula": "HfO2", "defect": "Sr on a site of Hf paired with a vacancy of O", "symbol": "Sr_Hf–v_O", "method": "Plane-wave PAW DFT, in a supercell of 144 sites with one k-point away from Γ, Gaussian smearing of 0.01 eV and no symmetry, at 0 K and without vibrations, dispersion or spin–orbit coupling. Each charge starts from its own lowest site, structure and spin, which a search of many sites, rebonded shapes and random moves had found in r²SCAN and HSE06, without strain and with an older build. HSE06 relaxed the atoms to 0.005 eV/Å without strain, and to 0.01 at each strain of the series. DD-r²SCAN and r²SCAN each moved the atoms again, without strain. Each method has its own lattice and elastic constants, and its cutoff's middle is 510 eV in HSE06, 570 eV in DD-r²SCAN and 570 eV in r²SCAN. DD-r²SCAN is a dielectric-dependent global hybrid on r²SCAN, whose 22.0% of exact exchange is the inverse of r²SCAN's optical permittivity. Each relaxed cell was searched for lower electronic states, with an open shell's net spin held. A strained one starts from the unstrained structure and magnetic order, so another form may come lower under strain. Dipoles come from the stress less the perfect supercell's, averaged over the defect's own symmetry. Charged formation energies have Kumagai and Oba's correction, with r²SCAN's static permittivity and its slope in the strain. Their dipoles take the band edge's own slope, in place of the program's estimated offset.", "known_error": "Against measurements, and as a share of their mean size, HSE06 missed the volumes of 12 dopants in Si, Ge, GaAs and diamond by 20% on average, the pressure shifts of 16 levels in Si, Ge, GaAs and InP by 19%, and the traceless dipoles of 6 defects in Si and diamond by 26%, with every clear sign right. Most of those levels' shifts are largely the band's own. No other host was checked, and so no oxide or nitride.", "definitions": "Strain and stress are positive in tension. The conventional cell's a lies along x and its b in the plane of x and y, and tensors are listed as xx, yy, zz, yz, xz and xy. The elastic dipole is minus the formation energy's slope in the strain, with the atoms' chemical potentials fixed. The relaxation volume is that energy's slope in the pressure, where 1 Å³ is 6.24 meV/GPa. It's the crystal's change of volume at a fixed number of sites. An atom's listed neighbours are only its nearest, and may leave out bonds that are over about a tenth longer. So these volumes and the series leave out the new site that a vacancy's atom may take elsewhere, which its formation volume and enthalpy would include. A charged defect's values depend on where its electrons go, and have the Fermi level tied to the valence band's top unless they name the conduction band. Where a strain splits either edge, dipoles and slopes take its mean, while the series takes the highest valence state and the lowest conduction one. Under biaxial strain the crystal is a film on the named plane with a free face, and under uniaxial stress a bar along the named direction with free sides, both by linear elasticity. The values hold only for the printed form and its copies under the host's symmetry. Any form on an unlike site or along an unlike bond wasn't strained, though it can lie close in energy and have slopes of the other sign.", "notes": ["By the search it can also take the charge +2, at which it wasn't strained.", "All the methods share a supercell and k-point that needn't have the host's symmetry. Where an unpaired electron has nearly equal orbitals to choose from, that can pick one or turn the dipole."], "host_crystal": {"space_group": "P2_1/c", "a_b_c_Å": {"HSE06": [5.127, 5.174, 5.302], "DD-r²SCAN": [5.102, 5.164, 5.274], "r²SCAN": [5.113, 5.182, 5.295]}, "β_in_HSE06_degrees": 99.6, "volume_per_atom_Å3": {"HSE06": 11.56, "DD-r²SCAN": 11.42, "r²SCAN": 11.53}, "bulk_modulus_GPa": {"HSE06": 209, "DD-r²SCAN": 202, "r²SCAN": 195}, "elastic_constants_in_HSE06_GPa": {"C11": 358, "C12": 180, "C13": 107, "C15": 45, "C22": 421, "C23": 174, "C25": -9, "C33": 305, "C35": 2, "C44": 97, "C46": -11, "C55": 101, "C66": 141}, "band_gap_eV": {"HSE06": 5.72, "DD-r²SCAN": 6.59, "r²SCAN": 4.59}, "gap_under_pressure_meV_per_GPa": {"HSE06": 0.4, "DD-r²SCAN": 7.8, "r²SCAN": 5.4}, "dipole_to_add_per_unit_charge_for_the_conduction_band_in_HSE06_eV": [0.9, 1.7, -2.1, 0.0, -2.7, 0.0]}, "states": [{"charge": 0, "net_spin_μB": 0, "structure_in_HSE06": {"point_group_within_0.1_Å": "1", "in_words": "One Sr has 6 O at 2.26 to 2.52 Å, and lies 0.26 Å from a site of Hf, which in the perfect crystal has 7 neighbours at a mean 2.15 Å. A site of O, which in the perfect crystal has 3 neighbours at a mean 2.08 Å, is empty, with 1 Sr at 1.83 Å and 2 Hf at 2.27 to 2.36 Å from its middle. The host's other largest moves are O by 0.41 Å and O by 0.37 Å.", "nearest_atoms_Å": ["Sr -0.79 0.44 -0.17", "O 2.71 -0.87 0.95", "O 0.31 2.28 -0.89", "Hf 2.08 -2.13 -0.64", "O -1.77 -0.99 -1.67", "Hf 1.57 0.32 2.27", "O -0.10 1.29 1.94", "O -2.16 -1.05 1.14", "O 1.08 -1.07 -2.15", "O -2.12 1.73 -1.84", "O -2.58 1.79 0.96"]}, "Bader_charges_and_volumes_in_HSE06": "Sr +1.60 e and 15.6 Å³; the perfect host's Hf +2.77 e and 9.8 Å³; the perfect host's O -1.39 e and 12.5 Å³", "elastic_dipole_eV": {"HSE06": [11.7, 14.3, 10.3, 0.5, 1.4, 3.1], "DD-r²SCAN": [11.4, 14.7, 9.9, 0.4, 1.8, 3.2], "r²SCAN": [11.1, 14.3, 9.4, 0.3, 1.8, 3.1]}, "relaxation_volume_Å3": {"HSE06": 8.5, "DD-r²SCAN": 8.2, "r²SCAN": 8.2}, "slopes_of_the_formation_energy": {"meV_per_%_of_biaxial_strain": {"(0 0 1)": {"HSE06": -161, "DD-r²SCAN": -162, "r²SCAN": -158}}, "meV_per_%_of_strain_under_uniaxial_stress": {"[1 0 0]": {"HSE06": -42, "DD-r²SCAN": -39, "r²SCAN": -37}}}}, {"charge": -1, "net_spin_μB": 1, "structure_in_HSE06": {"point_group_within_0.04_Å": "1", "in_words": "One Sr has 6 O at 2.27 to 2.53 Å, and lies 0.26 Å from a site of Hf, which in the perfect crystal has 7 neighbours at a mean 2.15 Å. A site of O, which in the perfect crystal has 3 neighbours at a mean 2.08 Å, is empty, with 1 Sr at 1.82 Å and 2 Hf at 2.12 to 2.25 Å from its middle. The largest moments, in μB, are 0.30 on Hf, 0.26 on Hf and 0.16 on Sr.", "nearest_atoms_Å": ["Sr -0.78 0.44 -0.16", "Hf 2.02 -2.01 -0.54", "Hf 1.56 0.24 2.17", "O 0.29 2.31 -0.89", "O -1.76 -1.00 -1.68", "O -0.11 1.29 1.96", "O -2.18 -1.06 1.14", "O -2.14 1.74 -1.86", "O -2.60 1.79 0.96"]}, "Bader_charges_and_volumes_in_HSE06": "Sr +1.54 e and 15.4 Å³", "elastic_dipole_eV": {"HSE06": [14.7, 12.7, 7.8, -1.2, 2.2, 4.5], "DD-r²SCAN": [15.2, 13.0, 8.5, -1.4, 2.5, 4.8], "r²SCAN": [14.5, 12.6, 8.0, -1.3, 2.6, 4.5]}, "relaxation_volume_Å3": {"HSE06": 8.3, "DD-r²SCAN": 8.7, "r²SCAN": 8.6}, "relaxation_volume_with_the_Fermi_level_at_the_conduction_band_Å3": {"HSE06": 8.2, "DD-r²SCAN": 7.4, "r²SCAN": 7.7}, "slopes_of_the_formation_energy": {"meV_per_%_of_biaxial_strain": {"(0 0 1)": {"HSE06": -195, "DD-r²SCAN": -194, "r²SCAN": -188}}, "meV_per_%_of_strain_under_uniaxial_stress": {"[1 0 0]": {"HSE06": -78, "DD-r²SCAN": -81, "r²SCAN": -76}}}}, {"charge": -2, "net_spin_μB": 0, "structure_in_HSE06": {"point_group_within_0.1_Å": "1", "in_words": "One Sr has 6 O at 2.27 to 2.55 Å and 1 Hf at 3.24 Å, and lies 0.25 Å from a site of Hf, which in the perfect crystal has 7 neighbours at a mean 2.15 Å. A site of O, which in the perfect crystal has 3 neighbours at a mean 2.08 Å, is empty, with 1 Sr at 1.83 Å, 1 Hf at 1.95 Å and 1 Hf at 2.15 Å from its middle.", "nearest_atoms_Å": ["Sr -0.78 0.45 -0.17", "Hf 1.94 -1.89 -0.45", "Hf 1.52 0.17 2.10", "O 0.27 2.34 -0.88", "O -1.77 -1.00 -1.69", "O -0.13 1.29 1.96", "O -2.19 -1.06 1.14", "O -2.15 1.74 -1.87", "O -2.62 1.80 0.96"]}, "Bader_charges_and_volumes_in_HSE06": "Sr +1.52 e and 15.1 Å³", "elastic_dipole_eV": {"HSE06": [20.3, 14.4, 7.9, -1.6, 2.6, 4.7], "DD-r²SCAN": [21.5, 14.7, 9.9, -1.8, 2.6, 4.9], "r²SCAN": [20.2, 14.3, 8.8, -1.6, 2.9, 4.7]}, "relaxation_volume_Å3": {"HSE06": 10.2, "DD-r²SCAN": 11.4, "r²SCAN": 10.9}, "relaxation_volume_with_the_Fermi_level_at_the_conduction_band_Å3": {"HSE06": 10.1, "DD-r²SCAN": 8.9, "r²SCAN": 9.1}, "slopes_of_the_formation_energy": {"meV_per_%_of_biaxial_strain": {"(0 0 1)": {"HSE06": -265, "DD-r²SCAN": -260, "r²SCAN": -252}}, "meV_per_%_of_strain_under_uniaxial_stress": {"[1 0 0]": {"HSE06": -125, "DD-r²SCAN": -136, "r²SCAN": -124}}}}], "levels": [{"transition": "(0/-1)", "above_the_valence_band_eV": {"HSE06": 4.36, "DD-r²SCAN": 4.78, "r²SCAN": 3.55}, "growth_of_its_distance_from_the_valence_band_meV_per_GPa": {"HSE06": -2, "DD-r²SCAN": 3, "r²SCAN": 2}, "growth_of_its_distance_from_the_conduction_band_meV_per_GPa": {"HSE06": 2, "DD-r²SCAN": 5, "r²SCAN": 3}}, {"transition": "(-1/-2)", "above_the_valence_band_eV": {"HSE06": 4.94, "DD-r²SCAN": 5.49, "r²SCAN": 4.2}, "growth_of_its_distance_from_the_valence_band_meV_per_GPa": {"HSE06": 12, "DD-r²SCAN": 17, "r²SCAN": 14}, "growth_of_its_distance_from_the_conduction_band_meV_per_GPa": {"HSE06": -12, "DD-r²SCAN": -9, "r²SCAN": -9}}], "agreement_of_the_methods": "Each of the defect's volumes and slopes has 3 methods. Of the 14 that aren't close to zero, they agree on every sign, and their range is a median 9% of the largest size. They agree on the order of the charges' volumes.", "series_in_HSE06": {"hydrostatic_pressure": {"volume_change_%": [-1.5, 0.0, 1.5], "pressure_GPa": [3.05, 0.0, -3.16], "band_gap_eV": [5.732, 5.718, 5.723], "charge_0": {"change_in_formation_energy_meV": [159, 0, -173], "mean_distance_from_Sr_to_its_6_nearest_O_Å": [2.39, 2.393, 2.399], "mean_distance_from_an_empty_site_of_O_to_its_neighbours_Å": [2.136, 2.157, 2.18]}, "charge_-1": {"change_in_formation_energy_meV": [162, 0, -163], "mean_distance_from_Sr_to_its_6_nearest_O_Å": [2.401, 2.409, 2.418], "mean_distance_from_an_empty_site_of_O_to_its_neighbours_Å": [2.049, 2.065, 2.084]}, "charge_-2": {"change_in_formation_energy_meV": [208, 0, -195], "mean_distance_from_Sr_to_its_6_nearest_O_Å": [2.409, 2.418, 2.428], "mean_distance_from_an_empty_site_of_O_to_its_neighbours_Å": [1.97, 1.979, 1.99]}, "(0/-1)_above_the_valence_band_eV": [4.367, 4.364, 4.374], "(-1/-2)_above_the_valence_band_eV": [4.983, 4.937, 4.905]}, "biaxial_strain_on_(0 0 1)": {"strain_%": [-2.0, -1.0, 0.0, 1.0, 2.0], "stress_GPa": [-8.91, -4.41, 0.0, 4.24, 8.28], "volume_change_per_unit_strain": 1.08, "band_gap_eV": [5.882, 5.782, 5.718, 5.67, 5.63], "rise_of_the_valence_top_beyond_its_mean_slope_meV": [-37, -8, 0, -7, -28], "charge_0": {"change_in_formation_energy_meV": [288, 153, 0, -169, -351], "mean_distance_from_Sr_to_its_6_nearest_O_Å": [2.385, 2.389, 2.393, 2.399, 2.406], "mean_distance_from_an_empty_site_of_O_to_its_neighbours_Å": [2.121, 2.138, 2.157, 2.175, 2.192]}, "charge_-1": {"change_in_formation_energy_meV": [400, 197, 0, -195, -388], "mean_distance_from_Sr_to_its_6_nearest_O_Å": [2.395, 2.402, 2.409, 2.417, 2.425], "mean_distance_from_an_empty_site_of_O_to_its_neighbours_Å": [2.032, 2.048, 2.065, 2.082, 2.099]}, "charge_-2": {"change_in_formation_energy_meV": [574, 276, 0, -261, -511], "mean_distance_from_Sr_to_its_6_nearest_O_Å": [2.401, 2.41, 2.418, 2.427, 2.437], "mean_distance_from_an_empty_site_of_O_to_its_neighbours_Å": [1.953, 1.966, 1.979, 1.991, 2.003]}, "(0/-1)_above_the_valence_band_eV": [4.476, 4.408, 4.364, 4.338, 4.327], "(-1/-2)_above_the_valence_band_eV": [5.111, 5.016, 4.937, 4.87, 4.813]}, "uniaxial_stress_along_[1 0 0]": {"strain_%": [-1.0, 0.0, 1.0], "stress_GPa": [-2.48, 0.0, 2.59], "volume_change_per_unit_strain": 0.49, "band_gap_eV": [5.737, 5.718, 5.7], "charge_0": {"change_in_formation_energy_meV": [35, 0, -49], "mean_distance_from_Sr_to_its_6_nearest_O_Å": [2.395, 2.393, 2.393], "mean_distance_from_an_empty_site_of_O_to_its_neighbours_Å": [2.151, 2.157, 2.163]}, "charge_-1": {"change_in_formation_energy_meV": [73, 0, -83], "mean_distance_from_Sr_to_its_6_nearest_O_Å": [2.408, 2.409, 2.41], "mean_distance_from_an_empty_site_of_O_to_its_neighbours_Å": [2.063, 2.065, 2.068]}, "charge_-2": {"change_in_formation_energy_meV": [121, 0, -132], "mean_distance_from_Sr_to_its_6_nearest_O_Å": [2.417, 2.418, 2.42], "mean_distance_from_an_empty_site_of_O_to_its_neighbours_Å": [1.98, 1.979, 1.978]}, "(0/-1)_above_the_valence_band_eV": [4.401, 4.364, 4.329], "(-1/-2)_above_the_valence_band_eV": [4.985, 4.937, 4.889]}}, "run_times": ["HSE06 relaxation and search for lower states of the perfect supercell, in the DFT code (144 atoms): 42 s on one H200.", "HSE06 relaxation and search for lower states, in the DFT code, 3 runs (143 atoms): 45 to 52 s each on one H100.", "HSE06 relaxations and searches for lower states under strain of the perfect supercell, in the DFT code, 2 runs (144 atoms): 76 to 92 s each on one H200.", "HSE06 relaxations and searches for lower states under strain of the perfect supercell, in the DFT code (144 atoms): 138 s on one H100.", "HSE06 relaxations and searches for lower states under strain, in the DFT code, 3 runs (143 atoms): 244 to 346 s each on one H100.", "DD-r²SCAN relaxation and search for lower states of the perfect supercell, in the DFT code (144 atoms): 56 s on one H200.", "DD-r²SCAN relaxation and search for lower states, in the DFT code, 3 runs (143 atoms): 58 to 92 s each on one H100.", "r²SCAN relaxation and search for lower states of the perfect supercell, in the DFT code (144 atoms): 178 s on 16 vCPUs (AMD EPYC).", "r²SCAN relaxation and search for lower states, in the DFT code, 3 runs (143 atoms): 293 to 713 s each on 16 vCPUs (AMD EPYC 9755, Intel Xeon 6975P-C)."]}